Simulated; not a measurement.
{"series": "Guests on sites of Sb at the intrinsic stacking fault on (1 1 1) in zinc-blende InSb", "what_changes": "the guest", "about": "These values are gathered from the members' own records, and the series may have further members that aren't given here. A pair of members is compared in the methods that have both. The methods disagree on it if two put it in opposite orders, each by more than any stated margin, and it's otherwise too close to tell if one is within that margin. Signs are counted likewise. A percentage is null where the mean size is within the margin. Agreement between methods doesn't show that they're right.", "quantities": [{"quantity": "the segregation energy on the site nearest the fault's middle, in eV", "methods_and_checks": [{"for": ["a vacancy of Sb, at a charge of +1", "O on a site of Sb, at a charge of +1", "S on a site of Sb, at a charge of +1", "Se on a site of Sb, at a charge of +1", "Te on a site of Sb, at a charge of +1"], "about": "Each energy is against a site far from the fault, and is negative where the fault binds the guest. The fault is polar: in r²SCAN an electron's potential energy steps by +0.004 eV across it, as the height rises towards the cation face. So a positive guest lies 0.004 eV higher anywhere below the fault, until free carriers screen the step. Its energies are shifted to count from the crystal on the other side, with the repeated cell's own field taken out. Every method takes r²SCAN's step, so they agree more than they otherwise would. r²SCAN relaxed a member in VASP 6.6.1, with plane waves and PAW, and any other functional is a single point on that structure, scaled to its own volume but for HSE06, which had one k-point and adds r²SCAN's change from that to its mesh. No segregation energy has been checked against a measurement. Any checks and tests that are quoted were made in another program, our DFT code, on like cells. On 33 cases in semiconductors, the two programs' segregation energies differed on average by 0.005 eV (2%) in r²SCAN and 0.004 (2%) in HSE06, and at most by 0.04 of 1.5 eV."}, {"for": ["C on a site of Sb, at a charge of −1", "Si on a site of Sb, at a charge of −1", "Ge on a site of Sb, at a charge of −1", "Sn on a site of Sb, at a charge of −1"], "about": "Each energy is against a site far from the fault, and is negative where the fault binds the guest. The fault is polar: in r²SCAN an electron's potential energy steps by +0.004 eV across it, as the height rises towards the cation face. So a negative guest lies 0.004 eV higher anywhere above the fault, until free carriers screen the step. Its energies are shifted to count from the crystal on the other side, with the repeated cell's own field taken out. Every method takes r²SCAN's step, so they agree more than they otherwise would. r²SCAN relaxed a member in VASP 6.6.1, with plane waves and PAW, and any other functional is a single point on that structure, scaled to its own volume but for HSE06, which had one k-point and adds r²SCAN's change from that to its mesh. No segregation energy has been checked against a measurement. Any checks and tests that are quoted were made in another program, our DFT code, on like cells. On 33 cases in semiconductors, the two programs' segregation energies differed on average by 0.005 eV (2%) in r²SCAN and 0.004 (2%) in HSE06, and at most by 0.04 of 1.5 eV."}, {"for": ["N on a site of Sb, neutral", "P on a site of Sb, neutral", "As on a site of Sb, neutral", "Bi on a site of Sb, neutral"], "about": "Each energy is against a site far from the fault, and is negative where the fault binds the guest. r²SCAN relaxed a member in VASP 6.6.1, with plane waves and PAW, and any other functional is a single point on that structure, scaled to its own volume but for HSE06, which had one k-point and adds r²SCAN's change from that to its mesh. No segregation energy has been checked against a measurement. Any checks and tests that are quoted were made in another program, our DFT code, on like cells. On 33 cases in semiconductors, the two programs' segregation energies differed on average by 0.005 eV (2%) in r²SCAN and 0.004 (2%) in HSE06, and at most by 0.04 of 1.5 eV."}], "members": [{"member": "a vacancy of Sb, at a charge of +1", "note": "The two farthest sites differ by 0.031 eV, or 63% of the largest energy near the fault, so the reference is that uncertain.", "r2SCAN": -0.049, "HSE06": -0.051, "PBEsol": -0.056}, {"member": "C on a site of Sb, at a charge of −1", "note": "The two farthest sites differ by 0.018 eV, or 30% of the largest energy near the fault, so the reference is that uncertain.", "r2SCAN": 0.061, "HSE06": 0.047, "PBEsol": 0.055}, {"member": "N on a site of Sb, neutral", "note": "The two farthest sites differ by 0.025 eV, or 109% of the largest energy near the fault, so the reference is that uncertain.", "r2SCAN": 0.019, "HSE06": 0.004, "PBEsol": 0.011}, {"member": "O on a site of Sb, at a charge of +1", "note": "The two farthest sites differ by 0.016 eV, or 31% of the largest energy near the fault, so the reference is that uncertain. ", "r2SCAN": -0.052, "HSE06": -0.065, "PBEsol": -0.058}, {"member": "Si on a site of Sb, at a charge of −1", "r2SCAN": 0.041, "HSE06": 0.036, "PBEsol": 0.04}, {"member": "P on a site of Sb, neutral", "r2SCAN": 0.015, "HSE06": 0.011, "PBEsol": 0.012}, {"member": "S on a site of Sb, at a charge of +1", "note": "The two farthest sites differ by 0.013 eV, or 81% of the largest energy near the fault, so the reference is that uncertain.", "r2SCAN": -0.016, "HSE06": -0.018, "PBEsol": -0.019}, {"member": "Ge on a site of Sb, at a charge of −1", "r2SCAN": 0.04, "HSE06": 0.033, "PBEsol": 0.039}, {"member": "As on a site of Sb, neutral", "r2SCAN": 0.012, "HSE06": 0.009, "PBEsol": 0.011}, {"member": "Se on a site of Sb, at a charge of +1", "r2SCAN": -0.017, "HSE06": -0.016, "PBEsol": -0.018}, {"member": "Sn on a site of Sb, at a charge of −1", "r2SCAN": 0.019, "HSE06": 0.016, "PBEsol": 0.02}, {"member": "Te on a site of Sb, at a charge of +1", "r2SCAN": -0.023, "HSE06": -0.02, "PBEsol": -0.023}, {"member": "Bi on a site of Sb, neutral", "r2SCAN": -0.003, "HSE06": -0.003, "PBEsol": -0.002}], "agreement": {"margin": 0.01, "all methods": {"on_each_member's_sign": {"agree": 10, "disagree": 0, "too_close_to_tell": 3}, "on_each_pair's_order": {"agree": 66, "disagree": 0, "too_close_to_tell": 12}}, "HSE06 against r2SCAN": {"on_each_member's_sign": {"agree": 10, "disagree": 0, "too_close_to_tell": 3}, "on_each_pair's_order": {"agree": 66, "disagree": 0, "too_close_to_tell": 12}, "mean_difference": -0.00492, "mean_absolute_difference_as_percent_of_the_mean_size": 19.6, "mean_absolute_difference_in_changes_between_members_as_percent_of_their_mean_size": 16.3}, "PBEsol against r2SCAN": {"on_each_member's_sign": {"agree": 12, "disagree": 0, "too_close_to_tell": 1}, "on_each_pair's_order": {"agree": 67, "disagree": 0, "too_close_to_tell": 11}, "mean_difference": -0.00269, "mean_absolute_difference_as_percent_of_the_mean_size": 10.6, "mean_absolute_difference_in_changes_between_members_as_percent_of_their_mean_size": 8.8}}}, {"quantity": "the segregation energy on the next site, 3.3 Å from the fault's middle, in eV", "methods_and_checks": [{"for": ["a vacancy of Sb, at a charge of +1", "O on a site of Sb, at a charge of +1", "S on a site of Sb, at a charge of +1", "Se on a site of Sb, at a charge of +1", "Te on a site of Sb, at a charge of +1"], "about": "Each energy is against a site far from the fault, and is negative where the fault binds the guest. The fault is polar: in r²SCAN an electron's potential energy steps by +0.004 eV across it, as the height rises towards the cation face. So a positive guest lies 0.004 eV higher anywhere below the fault, until free carriers screen the step. Its energies are shifted to count from the crystal on the other side, with the repeated cell's own field taken out. Every method takes r²SCAN's step, so they agree more than they otherwise would. r²SCAN relaxed a member in VASP 6.6.1, with plane waves and PAW, and any other functional is a single point on that structure, scaled to its own volume but for HSE06, which had one k-point and adds r²SCAN's change from that to its mesh. No segregation energy has been checked against a measurement. Any checks and tests that are quoted were made in another program, our DFT code, on like cells. On 33 cases in semiconductors, the two programs' segregation energies differed on average by 0.005 eV (2%) in r²SCAN and 0.004 (2%) in HSE06, and at most by 0.04 of 1.5 eV."}, {"for": ["C on a site of Sb, at a charge of −1", "Si on a site of Sb, at a charge of −1", "Ge on a site of Sb, at a charge of −1", "Sn on a site of Sb, at a charge of −1"], "about": "Each energy is against a site far from the fault, and is negative where the fault binds the guest. The fault is polar: in r²SCAN an electron's potential energy steps by +0.004 eV across it, as the height rises towards the cation face. So a negative guest lies 0.004 eV higher anywhere above the fault, until free carriers screen the step. Its energies are shifted to count from the crystal on the other side, with the repeated cell's own field taken out. Every method takes r²SCAN's step, so they agree more than they otherwise would. r²SCAN relaxed a member in VASP 6.6.1, with plane waves and PAW, and any other functional is a single point on that structure, scaled to its own volume but for HSE06, which had one k-point and adds r²SCAN's change from that to its mesh. No segregation energy has been checked against a measurement. Any checks and tests that are quoted were made in another program, our DFT code, on like cells. On 33 cases in semiconductors, the two programs' segregation energies differed on average by 0.005 eV (2%) in r²SCAN and 0.004 (2%) in HSE06, and at most by 0.04 of 1.5 eV."}, {"for": ["N on a site of Sb, neutral", "P on a site of Sb, neutral", "As on a site of Sb, neutral", "Bi on a site of Sb, neutral"], "about": "Each energy is against a site far from the fault, and is negative where the fault binds the guest. r²SCAN relaxed a member in VASP 6.6.1, with plane waves and PAW, and any other functional is a single point on that structure, scaled to its own volume but for HSE06, which had one k-point and adds r²SCAN's change from that to its mesh. No segregation energy has been checked against a measurement. Any checks and tests that are quoted were made in another program, our DFT code, on like cells. On 33 cases in semiconductors, the two programs' segregation energies differed on average by 0.005 eV (2%) in r²SCAN and 0.004 (2%) in HSE06, and at most by 0.04 of 1.5 eV."}], "members": [{"member": "a vacancy of Sb, at a charge of +1", "note": "The two farthest sites differ by 0.031 eV, or 63% of the largest energy near the fault, so the reference is that uncertain.", "r2SCAN": -0.005, "HSE06": -0.016, "PBEsol": -0.009}, {"member": "C on a site of Sb, at a charge of −1", "note": "The two farthest sites differ by 0.018 eV, or 30% of the largest energy near the fault, so the reference is that uncertain.", "r2SCAN": 0.051, "HSE06": 0.041, "PBEsol": 0.044}, {"member": "N on a site of Sb, neutral", "note": "The two farthest sites differ by 0.025 eV, or 109% of the largest energy near the fault, so the reference is that uncertain.", "r2SCAN": 0.023, "HSE06": 0.01, "PBEsol": 0.014}, {"member": "O on a site of Sb, at a charge of +1", "note": "The two farthest sites differ by 0.016 eV, or 31% of the largest energy near the fault, so the reference is that uncertain. ", "r2SCAN": -0.036, "HSE06": -0.048, "PBEsol": -0.041}, {"member": "Si on a site of Sb, at a charge of −1", "r2SCAN": 0.028, "HSE06": 0.025, "PBEsol": 0.025}, {"member": "P on a site of Sb, neutral", "r2SCAN": 0.015, "HSE06": 0.011, "PBEsol": 0.012}, {"member": "S on a site of Sb, at a charge of +1", "note": "The two farthest sites differ by 0.013 eV, or 81% of the largest energy near the fault, so the reference is that uncertain.", "r2SCAN": -0.005, "HSE06": -0.008, "PBEsol": -0.007}, {"member": "Ge on a site of Sb, at a charge of −1", "r2SCAN": 0.025, "HSE06": 0.021, "PBEsol": 0.023}, {"member": "As on a site of Sb, neutral", "r2SCAN": 0.01, "HSE06": 0.008, "PBEsol": 0.009}, {"member": "Se on a site of Sb, at a charge of +1", "r2SCAN": -0.007, "HSE06": -0.008, "PBEsol": -0.008}, {"member": "Sn on a site of Sb, at a charge of −1", "r2SCAN": 0.008, "HSE06": 0.007, "PBEsol": 0.007}, {"member": "Te on a site of Sb, at a charge of +1", "r2SCAN": -0.012, "HSE06": -0.011, "PBEsol": -0.011}, {"member": "Bi on a site of Sb, neutral", "r2SCAN": -0.006, "HSE06": -0.006, "PBEsol": -0.005}], "agreement": {"margin": 0.01, "all methods": {"on_each_member's_sign": {"agree": 6, "disagree": 0, "too_close_to_tell": 7}, "on_each_pair's_order": {"agree": 58, "disagree": 0, "too_close_to_tell": 20}}, "HSE06 against r2SCAN": {"on_each_member's_sign": {"agree": 6, "disagree": 0, "too_close_to_tell": 7}, "on_each_pair's_order": {"agree": 58, "disagree": 0, "too_close_to_tell": 20}, "mean_difference": -0.00485, "mean_absolute_difference_as_percent_of_the_mean_size": 28.1, "mean_absolute_difference_in_changes_between_members_as_percent_of_their_mean_size": 21.8}, "PBEsol against r2SCAN": {"on_each_member's_sign": {"agree": 7, "disagree": 0, "too_close_to_tell": 6}, "on_each_pair's_order": {"agree": 58, "disagree": 0, "too_close_to_tell": 20}, "mean_difference": -0.00277, "mean_absolute_difference_as_percent_of_the_mean_size": 17.3, "mean_absolute_difference_in_changes_between_members_as_percent_of_their_mean_size": 13.1}}}]}